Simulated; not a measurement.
{"property": "nucleation of a metal on a surface: a small cluster, flat against heaped", "metal": "In", "atoms": 5, "substrate": "bare β-Mo₂N(001)", "series": ["In clusters on bare β-Mo₂N(001), by the number of atoms", "Clusters of 5 atoms on bare β-Mo₂N(001), by the metal", "Clusters of 5 In atoms, by the substrate"], "slab": "The slab was cut from the bulk crystal, with 4 atomic layers. The lowest 2 are held at the bulk's places. Its cell has 96 atoms. In r²SCAN+rVV10 this slab is slightly lower with weak magnetic moments, which may be an artefact of the functional.", "method": "Plane-wave PAW DFT, with a dipole correction, a 3×3 k-mesh and 0.15 eV of Gaussian smearing, from which the energies are extrapolated to none. PBEsol (cutoff 510 eV) chose the structures. r²SCAN+rVV10 (510 eV) and RPBE (510 eV) relaxed those again wherever they give a value, with no wider search. All are on r²SCAN+rVV10's lattice. In the DFT code each final energy had a search for lower electronic states with collinear spins, which doesn't try every magnetic order. There is no spin–orbit, zero-point or thermal term, and no vibrations were calculated. The free atom is in each method's lowest state, which needn't be the real atom's.", "search": "The learned potentials PET-MAD-S v1.6.0 and PET-OMat-S v1.0.0 (with D3) and a third one relaxed 470 random, grown and altered starts, and any that split or came within 4.3 Å of its periodic image was dropped. PBEsol at 450 eV on a 2×2 k-mesh shifted off Γ began to relax 22 of their low structures, and went on with 7, of which 2 had the full settings. A potential also chose some of the relaxations' steps, but every structure here ends on DFT's own forces (at most 0.06 eV/Å, or 0.08 in the other relaxed methods).", "definitions": "A cluster is heaped if an atom sits on top of others, or stands over 1.2 Å above one and clearly further from the slab, so an upright one counts. Any other is called flat, and can be tilted, puckered or even three-dimensional. Either may be a saddle. One under which a bond of the slab has parted counts apart, as reacted. Reactions, alloying and defects weren't searched for. But for their difference, the energies are of the lower of flat and heaped, and a positive binding is a gain.", "known_errors": "This method missed our own marks against measurements. In r²SCAN+rVV10, dimers' binding on metals had a median error of 47% (0.09 eV; always guessing the measured median gives 34%), too strong in 6 of 14, with the right sign in 10 of 11 changes over 0.1 eV. Lone atoms' binding, nearly all on metals, had a median error of 26% (0.53 eV; always guessing the measured median gives 15%), too strong in 21 of 26, with the right sign in 48 of 62 changes over 0.1 eV. Whether the flat cluster of six is the lower gave the observed wetting in 50 of 59 pairs, and wrongly said 'wets' in 9 and 'does not wet' in 0, while guessing that metals alone are wetted gets 50. No nitride, silica or passivated face was among these. A search of twice the effort from another seed, on 25 random pairs of this sort, ended over 0.1 eV lower for 8 of 129 structures and as much higher for 1 (by at most 1.2 eV, or 11% of that one's binding against free atoms). It found 6 forms that the first hadn't, and missed 3. With a denser mesh (and a metal one layer thicker) or a wider sheet, the binding per atom of 12 clusters of four against free atoms moved by at most 0.09 eV (2%). Heaped less flat moved by at most 0.11 eV (10% of its mean size), but for one case whose new search missed the lowest heap, by 2.0 eV.", "doubts": ["Some of these results are doubtful; see the notes after them."], "energies_eV": {"heaped less flat, for the whole cluster (positive if flat is lower)": {"PBEsol": 0.58, "r²SCAN+rVV10": 0.6, "RPBE": 0.22}, "binding per atom, against lone adatoms": {"PBEsol": 0.1, "r²SCAN+rVV10": 0.15, "RPBE": 0.11}, "binding of the last atom, against a lone adatom": {"PBEsol": 0.13, "r²SCAN+rVV10": 0.17, "RPBE": 0.11}, "binding per atom, against free atoms": {"PBEsol": 3.31, "r²SCAN+rVV10": 3.29, "RPBE": 2.3}, "binding against two clusters, of 3 and 2 atoms": {"PBEsol": 0.44, "r²SCAN+rVV10": 0.34, "RPBE": 0.3}}, "agreement_on_the_sign": {"heaped less flat, for the whole cluster (positive if flat is lower)": "all 3 methods agree", "binding per atom, against lone adatoms": "all 3 methods agree"}, "structures_in_PBEsol": {"surface_cell_ang": [[12.01, 0.0], [0.0, 12.01]], "flat": {"shape": "planar", "raised_atoms": 0, "distances_between_neighbours_ang": [3.07, 3.07, 3.07, 3.07], "each_atom's_nearest_in_the_slab_ang": ["Mo 2.83, Mo 2.89, Mo 2.90, Mo 2.92", "Mo 2.83, Mo 2.89, Mo 2.90, Mo 2.92", "Mo 2.83, Mo 2.89, Mo 2.90, Mo 2.92", "N 2.50", "Mo 2.83, Mo 2.89, Mo 2.90, Mo 2.92"], "heights_over_the_clean_slab's_highest_atom_but_H_ang": [1.67, 1.67, 1.67, 2.19, 1.67], "largest_move_of_a_slab_atom_but_H_ang": 0.31, "bader_charge_e": 0.06, "atoms'_Hirshfeld_moments_muB": [0.0, 0.0, 0.0, 0.0, 0.0], "moment_of_the_cell_muB": 0.0, "work_function_eV": 4.15, "binding_within_the_cluster_lifted_off_and_frozen_eV": 6.35, "binding_of_that_frozen_cluster_to_the_slab_eV": 10.22, "distance_to_its_periodic_image_ang": 6.0, "atoms_from_its_middle_ang": ["In -0.04 3.02 -0.10", "In -3.02 0.04 -0.10", "In 3.02 -0.04 -0.10", "In 0.00 0.00 0.41", "In 0.04 -3.02 -0.10"], "nearest_slab_atoms_ang": ["N 0.00 0.00 -2.08", "Mo 1.51 -4.47 -2.04", "Mo 4.47 -1.51 -2.04", "Mo -4.47 1.51 -2.04", "Mo -1.51 4.47 -2.04", "Mo -1.60 -1.60 -2.01", "Mo 1.60 1.60 -2.01", "Mo 4.50 1.47 -2.09", "Mo -1.47 -4.50 -2.09", "Mo -4.50 -1.47 -2.09", "Mo 1.47 4.50 -2.09", "Mo -1.50 1.50 -2.13", "Mo 1.50 -1.50 -2.13"]}, "heaped": {"shape": "three-dimensional", "raised_atoms": 1, "distances_between_neighbours_ang": [2.83, 2.84, 3.04, 3.06, 3.19, 3.61], "each_atom's_nearest_in_the_slab_ang": ["Mo 2.87, Mo 2.89, Mo 2.91, Mo 2.96", "N 2.45", "Mo 2.85, Mo 2.88, Mo 2.89, Mo 2.94", "Mo 2.88, Mo 2.89, Mo 2.91, Mo 2.98", "Mo 3.86"], "heights_over_the_clean_slab's_highest_atom_but_H_ang": [1.71, 2.1, 1.67, 1.71, 3.54], "largest_move_of_a_slab_atom_but_H_ang": 0.28, "bader_charge_e": 0.05, "atoms'_Hirshfeld_moments_muB": [0.0, 0.0, 0.0, 0.0, 0.0], "moment_of_the_cell_muB": 0.0, "work_function_eV": 4.16, "binding_within_the_cluster_lifted_off_and_frozen_eV": 6.7, "binding_of_that_frozen_cluster_to_the_slab_eV": 9.29, "distance_to_its_periodic_image_ang": 5.9, "atoms_from_its_middle_ang": ["In 0.34 2.21 -0.44", "In 0.36 -1.38 -0.05", "In 3.31 -0.79 -0.48", "In -2.75 -0.82 -0.43", "In -1.27 0.78 1.39"], "nearest_slab_atoms_ang": ["N 0.30 -0.79 -2.42", "Mo 4.77 -2.30 -2.42", "Mo 1.88 0.80 -2.40", "Mo -4.19 -2.27 -2.47", "Mo 4.79 0.67 -2.48", "Mo 1.76 3.70 -2.47", "Mo -4.19 0.72 -2.42", "Mo -1.29 -2.39 -2.40", "Mo -1.18 3.71 -2.42", "Mo 1.80 -2.30 -2.50", "Mo -1.20 0.71 -2.47"]}}, "lone_adatom": {"binding_against_the_free_atom_eV": {"PBEsol": 3.21, "r²SCAN+rVV10": 3.14, "RPBE": 2.19}, "in_PBEsol": {"each_atom's_nearest_in_the_slab_ang": ["Mo 2.85, Mo 2.85, Mo 2.86, Mo 2.86"], "heights_over_the_clean_slab's_highest_atom_but_H_ang": [1.62], "largest_move_of_a_slab_atom_but_H_ang": 0.07, "bader_charge_e": -0.02, "atoms'_Hirshfeld_moments_muB": [0.0], "moment_of_the_cell_muB": 0.0, "work_function_eV": 4.05}}, "free_atom's_unpaired_electrons": {"PBEsol": 1.0, "r²SCAN+rVV10": 1.0, "RPBE": 1.0}, "clean_slab_in_PBEsol": {"work_function_eV": 3.91}, "other_runs": "Those of the lone adatom, the clean slab and the other references are in this pair's record of two atoms, and each smaller cluster's in its own.", "notes_on_the_results": {"doubts": ["The clean slab is magnetic in r²SCAN+rVV10, which may be an artefact, and the energies there include whatever of that magnetism the metal quenches."]}, "run_times": ["relaxations with a learned potential, and not DFT, 5 runs (101 atoms): 1 to 24 s each on one shared H100.", "search for a cluster's structures on the learned potential PET-MAD-S v1.6.0 (101 atoms): 534 s on 8 vCPUs (AMD EPYC).", "search for a cluster's structures on the learned potential PET-OMat-S v1.0.0 (101 atoms): 293 s on 8 vCPUs (Intel Xeon).", "PBEsol points of a first look at a cluster, in the DFT code, 8 runs (101 atoms): 92 to 237 s each on 8 vCPUs (AMD EPYC, Intel Xeon).", "PBEsol points of a first look at a cluster (first steps chosen on PET-OMat-S v1.0.0, corrected to them), in the DFT code, 7 runs (101 atoms): 74 to 337 s each on 8 vCPUs (AMD EPYC, Intel Xeon).", "PBEsol points of a first look at a cluster (first steps chosen on PET-MAD-S v1.6.0, corrected to them), in the DFT code, 7 runs (101 atoms): 93 to 121 s each on 8 vCPUs (AMD EPYC).", "PBEsol points that relax a cluster (first steps chosen on PET-OMat-S v1.0.0, corrected to them), in the DFT code, 3 runs (101 atoms): 150 to 351 s each on 8 vCPUs (Intel Xeon).", "PBEsol points that relax a cluster (first steps chosen on PET-MAD-S v1.6.0, corrected to them), in the DFT code, 4 runs (101 atoms): 122 to 200 s each on 8 vCPUs (AMD EPYC, Intel Xeon).", "PBEsol points that relax a cluster, with the search for lower states (first steps chosen on PET-OMat-S v1.0.0, corrected to them), in the DFT code (101 atoms): 595 s on 32 vCPUs (AMD EPYC).", "PBEsol points that relax a cluster, with the search for lower states (first steps chosen on PET-MAD-S v1.6.0, corrected to them), in the DFT code (101 atoms): 303 s on 32 vCPUs (AMD EPYC).", "r²SCAN+rVV10 points that relax a cluster, with the search for lower states (first steps chosen on PET-OMat-S v1.0.0, corrected to them), in the DFT code (101 atoms): 933 s on 32 vCPUs (AMD EPYC).", "RPBE points that relax a cluster, with the search for lower states (first steps chosen on PET-OMat-S v1.0.0, corrected to them), in the DFT code (101 atoms): 442 s on 32 vCPUs (AMD EPYC).", "PBEsol single points of a cluster lifted off its slab, with the search for lower states, in the DFT code, 2 runs (5 atoms): 246 to 318 s each on 8 vCPUs (Intel Xeon).", "r²SCAN+rVV10 points that relax a cluster, with the search for lower states (first steps chosen on PET-MAD-S v1.6.0, corrected to them), in the DFT code (101 atoms): 1,146 s on 32 vCPUs (AMD EPYC).", "RPBE points that relax a cluster, with the search for lower states (first steps chosen on PET-MAD-S v1.6.0, corrected to them), in the DFT code (101 atoms): 361 s on 32 vCPUs (AMD EPYC)."]}